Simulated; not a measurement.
{"formula": "Mg2Pt2In", "space_group": "Immm", "property": "plasma frequency and Fermi velocity", "method": {"name": "r²SCAN", "program": "The DFT code and BoltzTraP2 26.3.1", "known_error": "In our tests on 28 metals, its plasma frequencies missed the measured ones by 13% in the median and were mostly too high, most of all in the magnets Fe and FeSn, at 1.7 and 2.6 times the measured."}, "notes": ["BoltzTraP2 interpolated the bands from 911 irreducible k-points. The sums over the Fermi surface are at 300 K, without spin–orbit coupling. The plasma frequency is Drude's, unscreened. All electrons are taken to have one mean free path λ, which isn't calculated. Correlations that make electrons heavier are left out."], "values": {"plasma_frequency_eV": 6.34, "rms_fermi_velocity_1e5_m_per_s": 10.1, "resistivity_times_mean_free_path_1e-16_ohm_m2": 12.8, "lowest_plasma_frequency_eV": 4.79, "highest_plasma_frequency_eV": 7.99, "resistivity_times_mean_free_path_along_best_axis_1e-16_ohm_m2": 8.21, "resistivity_times_mean_free_path_along_worst_axis_1e-16_ohm_m2": 21.9}, "structure": {"cell": {"a": 4.373, "b": 5.67, "c": 7.435}, "sites": [["Mg", "4i", 0, 0, 0.3067], ["Pt", "4g", 0, 0.2695, 0], ["In", "2b", 0, 0.5, 0.5]], "relaxed_in": "r²SCAN", "starting_structure": "a guess, made by putting other elements into a known structure and scaling its cell"}, "ground_state": {"method": "r²SCAN", "program": "dft", "energy_above_hull_meV_per_atom": 46, "magnetic_order": "none"}, "notes_on_the_results": {"notes": ["The plasma frequency is 7.99 eV along a, 5.82 along c and 4.79 along b, with a root mean square of 6.34. On their own k-mesh, these sums have 0.28 states per eV and atom at the Fermi level.", "The resistivity times λ is 8.21 × 10⁻¹⁶ Ω m² along a, 15.1 along c and 21.9 along b, with a harmonic mean of 12.8."]}, "run_times": {"this_property": ["r²SCAN single point with band energies, 4 runs (5 atoms, 576 k-points): from 14 s (bands at 136 k-points) to 20 s (bands at 320 k-points) on 4 vCPUs (AMD EPYC), summing to 69 s.", "r²SCAN single point with band energies (5 atoms, 576 k-points, bands at 911 k-points): 12 s on 16 vCPUs (AMD EPYC).", "BoltzTraP2, band interpolation and Boltzmann transport, 3 runs (5 atoms, 3 bands): from 11 s (136 irreducible k-points) to 14 s (911 irreducible k-points) on 4 vCPUs (AMD EPYC), summing to 37 s.", "Together these used 10 vCPU-minutes."]}}